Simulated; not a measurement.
{"material": "R-3m Bi₂Se₃(0001) on I4₁/a HfGeO₄(001)", "family": "junctions of semiconductors and insulators", "design": {"substrate": "HfGeO4", "film": "Bi2Se3", "fit": 1}, "method": "One abrupt interface between two stoichiometric slabs in vacuum, at 0 K, with the film strained to the substrate. Indices are on the axes of each space group's standard setting. Each crystal was relaxed beforehand in r²SCAN+rVV10 in VASP. The learned potential PET-MAD ranked its faces and endings, and with D3 chose the arrangement, and but for magnetic metals and some other magnets set the film's thinning and inner displacements and each slab's far face, which DFT holds as they are. r²SCAN+rVV10 in our DFT code (PAW, 480 eV, dipole correction) relaxed up to 6 Å on each side of the interface, and the same atoms of each slab alone, for up to three pairs of endings. The values are those of the pair with the highest work of separation less the cost of its two cuts, which is the potential's less what the bare slabs gain in DFT. Band edges are those of the unstrained bulk crystals in HSE06, plus any spin–orbit shift, lined up by the atoms' potentials in each slab's middle, and followed to the interface along any field there. The spin–orbit shifts of Bi₂Se₃ are HSE06's own, on that build. They're how far the whole zone's edges move, against the mean potential, when the coupling is turned on. The spin–orbit shifts of HfGeO₄ are from r²SCAN in VASP.", "check_against_measurements": {"summary": "The valence offsets were compared with published measurements on 103 pairs, whatever face was measured, and the conduction offsets on 40, many of them derived from measured gaps. They were 0.91 and 0.93 eV off (root mean square). Half of the valence offsets were within 0.38 eV, but 19 missed by over 1 eV, and the worst by 3.9 eV. Sorted afterwards, those with a face that is said to be made neutral by a partly filled plane, or with a warning of a field, did no better than predicting no change, and those with a gap of over 6 eV were about 1.2 eV off. The work and the dipole are unchecked. About a fifth of the library was added after this comparison: most of its magnets, ordered alloys and semimetals, every crystal of over 24 atoms, and those with Pr, Nd or a noble gas.", "properties": {"valence offset": {"bar": "missed, with a mean error in a change of 0.92 eV, against a bar of 0.35 and 1.76 for predicting no change", "least_change_taken_as_resolved": "0.95 eV"}, "conduction offset": {"bar": "missed, with a mean error in a change of 0.70 eV, against a bar of 0.35 and 1.42 for predicting no change", "least_change_taken_as_resolved": "0.95 eV"}}}, "known_limit": "Our DFT code often warns that a k-mesh, which is shifted off Γ, lacks the crystal's symmetry. For 107 bulk crystals with that warning, the HSE06 gaps were within 0.1 eV of VASP's. Its effect on the slabs is untested.", "warnings": ["Nothing tests how far the two crystals would react in time, or whether this interface could be grown. Other faces, endings or oxygen contents can give very different values."], "caution": "Some of these results are doubtful; see the notes after them.", "substrate": {"formula": "HfGeO4", "space_group": "I4_1/a", "lattice_lengths_A": [4.846, 4.846, 10.453], "face": "(001)", "cells_in_the_ending": 1, "outer_planes_before_relaxing": "O₂, HfGe at 0.9 Å, O₂ at 1.7 Å, O₂ at 2.6 Å", "on_the_relaxed_bare_face": "each element's outermost atom lies at a depth of 0.0 Å for O, 0.7 Å for Ge and 1.0 Å for Hf", "hse06_gap_eV": 6.2, "r2scan_rvv10_gap_without_spin_orbit_coupling_eV": 5.04, "spin_orbit_coupling_included": true, "bare_ionisation_energy_eV": 8.93, "bare_electron_affinity_eV": 2.73}, "film": {"formula": "Bi2Se3", "space_group": "R-3m", "lattice_lengths_A": [4.148, 4.148, 29.205], "face": "(0001)", "cells_in_the_ending": 1, "outer_planes_before_relaxing": "Se, Bi at 1.6 Å", "on_the_relaxed_bare_face": "each element's outermost atom lies at a depth of 0.0 Å for Se and 1.6 Å for Bi", "note": "The lattice lengths are the unstrained crystal's, and the bare levels the strained film's.", "hse06_gap_eV": null, "r2scan_rvv10_gap_without_spin_orbit_coupling_eV": 0.57, "spin_orbit_coupling_included": true, "bare_ionisation_energy_eV": null, "bare_electron_affinity_eV": null}, "fit": "5 cells of Bi₂Se₃(0001) on 3 of HfGeO₄(001), with [10-10] along [110], in 70.4 Å² and 201 atoms; the film is strained by −0.9% and −4.6% in the plane and +2.9% along its normal", "values": {"valence_offset_eV": null, "conduction_offset_eV": null, "work_of_separation_J_per_m2": 0.31, "shortest_distance_across_A": 3.12, "interface_dipole_eV": -0.17, "alignment": null}, "standard_errors": {}, "definitions": {"valence_offset_eV": "The film's valence edge less the substrate's.", "conduction_offset_eV": "The film's conduction edge less the substrate's.", "work_of_separation_J_per_m2": "The energy to part the interface into two relaxed slabs, with the film still strained.", "shortest_distance_across_A": "The shortest distance between an atom of the substrate and one of the film.", "interface_dipole_eV": "How far joining raises the film's levels against the substrate's, from where a common vacuum level puts them."}, "search": ["the learned potential PET-MAD, with D3's dispersion, relaxed 32 placings, and has a work of separation of 0.29 J/m² for this one", "HfGeO₄ ends, before relaxing and in one cell of its face, in O₂, HfGe at 0.9 Å, O₂ at 1.7 Å, O₂ at 2.6 Å", "Bi₂Se₃ ends, before relaxing and in one cell of its face, in Se, Bi at 1.6 Å"], "other_endings": [], "bonding": "shortest distance across 3.12 Å (Se–O, the film's atom first); contacts within 1.17 times their covalent radii and 0.7 Å of both atoms' shortest: none", "structure": {"cell_A": [[4.846, 4.846, 0.0], [-9.691, 4.846, 0.0], [0.0, 0.0, 60.48]], "symbols": "O O Hf Ge O O O O Hf Ge O O O O Hf Ge O O O O Hf Ge O O O O Hf Ge O O O O Hf Ge O O O O Hf Ge O O O O Hf Ge O O O O Hf Ge O O O O Hf Ge O O O O Hf Ge O O O O Hf Ge O O O O Hf Ge O O O O Hf Ge O O O O Hf Ge O O O O Hf Ge O O O O Hf Ge O O O O Hf Ge O O O O Hf Ge O O O O Hf Ge O O O O Hf Ge O O Se Bi Se Bi Se Se Bi Se Bi Se Se Bi Se Bi Se Se Bi Se Bi Se Se Bi Se Bi Se Se Bi Se Bi Se Se Bi Se Bi Se Se Bi Se Bi Se Se Bi Se Bi Se Se Bi Se Bi Se Se Bi Se Bi Se Se Bi Se Bi Se Se Bi Se Bi Se Se Bi Se Bi Se Se Bi Se Bi Se", "substrate_atoms": 126, "positions_from_the_learned_potential_A": [[-5.9, 3.6, 6.62], [-3.8, 6.09, 6.62], [-2.42, 7.27, 7.59], [-4.85, 4.84, 7.34], [-1.24, 5.72, 8.29], [-3.6, 8.81, 8.28], [-3.53, 6.42, 9.31], [-6.17, 3.27, 9.31], [-2.42, 4.84, 10.12], [-4.85, 7.27, 10.12], [-4.0, 8.58, 10.97], [-0.84, 5.96, 10.97], [-3.26, 5.97, 11.89], [-6.43, 3.72, 11.89], [-4.85, 4.85, 12.75], [-2.42, 7.27, 12.75], [-3.72, 8.11, 13.62], [-1.12, 6.43, 13.62], [-5.97, 4.01, 14.5], [-3.72, 5.68, 14.5], [-4.85, 7.27, 15.37], [-2.42, 4.85, 15.37], [-1.58, 6.15, 16.23], [-3.26, 8.39, 16.23], [-5.68, 3.54, 17.11], [-4.01, 6.15, 17.11], [-2.42, 7.27, 17.98], [-4.85, 4.85, 17.98], [-1.3, 5.68, 18.84], [-3.55, 8.86, 18.84], [-3.54, 6.43, 19.76], [-6.16, 3.26, 19.76], [-2.42, 4.85, 20.6], [-4.85, 7.27, 20.6], [-4.0, 8.59, 21.43], [-0.85, 5.95, 21.43], [-3.3, 6.02, 22.46], [-6.4, 3.67, 22.44], [-4.85, 4.84, 23.13], [-2.42, 7.27, 23.39], [-3.67, 8.31, 24.12], [-1.17, 6.24, 24.12], [-5.9, 8.45, 6.62], [1.05, 1.24, 6.62], [-7.27, 7.27, 7.59], [-4.85, 9.69, 7.34], [-6.09, 5.72, 8.29], [1.24, 3.97, 8.28], [1.32, 1.58, 9.31], [-6.17, 8.11, 9.31], [-7.27, 4.84, 10.12], [-0.0, 2.42, 10.12], [0.84, 3.73, 10.97], [-5.69, 5.96, 10.97], [-8.11, 5.97, 11.89], [3.26, 3.72, 11.89], [0.0, 0.0, 12.75], [2.42, 2.42, 12.75], [1.12, 3.26, 13.62], [-5.97, 6.43, 13.62], [3.72, 4.01, 14.5], [-8.57, 5.68, 14.5], [0.0, 2.42, 15.37], [-7.27, 4.85, 15.37], [-6.43, 6.15, 16.23], [1.58, 3.54, 16.23], [-5.68, 8.39, 17.11], [0.84, 1.3, 17.11], [2.42, 2.42, 17.98], [0.0, 0.0, 17.98], [-6.15, 5.68, 18.84], [1.3, 4.01, 18.84], [1.31, 1.58, 19.76], [-6.16, 8.11, 19.76], [-7.27, 4.84, 20.6], [-0.0, 2.42, 20.6], [0.84, 3.74, 21.43], [-5.69, 5.95, 21.43], [-8.15, 6.03, 22.45], [3.3, 3.66, 22.44], [-4.85, 9.68, 23.12], [2.42, 2.43, 23.39], [1.19, 3.49, 24.12], [-6.03, 6.22, 24.12], [-1.05, 3.6, 6.62], [1.05, 6.09, 6.62], [-2.42, 2.42, 7.59], [0.0, 4.84, 7.34], [-1.24, 0.88, 8.29], [-3.6, 3.97, 8.28], [1.32, 6.42, 9.31], [-1.32, 3.27, 9.31], [2.42, 4.84, 10.12], [-0.0, 7.27, 10.12], [-4.0, 3.73, 10.97], [-0.84, 1.12, 10.97], [1.58, 5.97, 11.89], [-1.58, 3.72, 11.89], [-0.0, 4.85, 12.75], [-2.42, 2.42, 12.75], [-3.72, 3.26, 13.62], [-1.12, 1.58, 13.62], [-1.12, 4.01, 14.5], [1.12, 5.68, 14.5], [-4.85, 2.42, 15.37], [2.42, 4.85, 15.37], [-1.58, 1.3, 16.23], [-3.26, 3.54, 16.23], [-0.84, 3.54, 17.11], [0.84, 6.15, 17.11], [-2.42, 2.42, 17.98], [-0.0, 4.85, 17.98], [-1.3, 0.84, 18.84], [-3.55, 4.01, 18.84], [1.31, 6.43, 19.76], [-1.31, 3.26, 19.76], [2.42, 4.85, 20.59], [-4.85, 2.42, 20.6], [-4.0, 3.74, 21.43], [-0.84, 1.1, 21.43], [1.55, 6.03, 22.44], [-1.54, 3.67, 22.46], [0.0, 4.85, 23.13], [-2.43, 2.42, 23.39], [-3.67, 3.46, 24.12], [-1.19, 1.37, 24.12], [-4.18, 3.65, 53.86], [-0.97, 6.86, 52.26], [1.26, 6.18, 50.28], [-0.39, 4.54, 48.32], [-1.05, 6.78, 46.7], [1.26, 6.18, 43.89], [-0.37, 4.56, 42.28], [-1.03, 6.81, 40.29], [1.23, 6.15, 38.31], [-0.4, 4.52, 36.69], [-1.0, 6.83, 33.88], [1.25, 6.17, 32.26], [-0.42, 4.52, 30.32], [-1.07, 6.77, 28.3], [1.17, 6.08, 26.72], [-7.09, 6.56, 53.86], [-8.73, 4.92, 52.26], [-6.49, 4.25, 50.28], [-3.29, 7.45, 48.32], [-8.8, 4.85, 46.7], [-6.49, 4.25, 43.89], [-3.28, 7.46, 42.28], [-8.78, 4.87, 40.29], [-6.52, 4.21, 38.31], [-3.31, 7.43, 36.69], [-8.76, 4.89, 33.88], [-6.51, 4.23, 32.26], [-3.3, 7.43, 30.32], [-8.83, 4.83, 28.34], [-6.57, 4.15, 26.73], [-3.22, 7.52, 53.86], [-4.85, 5.89, 52.26], [-2.62, 5.22, 50.28], [-4.26, 3.57, 48.32], [-4.93, 5.82, 46.7], [-2.62, 5.22, 43.89], [-4.25, 3.59, 42.28], [-4.9, 5.84, 40.29], [-2.65, 5.18, 38.31], [-4.28, 3.55, 36.69], [-4.88, 5.86, 33.88], [-2.63, 5.2, 32.26], [-4.28, 3.56, 30.3], [-4.95, 5.8, 28.31], [-2.72, 5.14, 26.74], [-0.31, 4.62, 53.86], [-1.94, 2.98, 52.26], [0.29, 2.31, 50.28], [3.49, 5.51, 48.32], [-2.02, 2.91, 46.7], [0.29, 2.31, 43.89], [-1.34, 0.68, 42.28], [-1.99, 2.93, 40.29], [0.26, 2.28, 38.31], [3.47, 5.49, 36.69], [-1.97, 2.95, 33.88], [0.28, 2.3, 32.26], [3.49, 5.51, 30.31], [-2.05, 2.88, 28.33], [0.22, 2.22, 26.77], [-1.28, 0.74, 53.86], [1.93, 3.95, 52.26], [-5.52, 8.12, 50.28], [-7.17, 6.48, 48.32], [1.86, 3.88, 46.7], [-5.53, 8.12, 43.89], [-7.15, 6.5, 42.28], [1.88, 3.9, 40.29], [-5.56, 8.09, 38.31], [-7.19, 6.46, 36.69], [1.9, 3.92, 33.88], [-5.54, 8.11, 32.26], [-7.18, 6.46, 30.32], [1.84, 3.86, 28.33], [-5.63, 8.08, 26.74]], "relaxed_positions_A": [[-5.9, 3.6, 6.62], [-3.8, 6.09, 6.62], [-2.42, 7.27, 7.59], [-4.85, 4.84, 7.34], [-1.24, 5.72, 8.29], [-3.6, 8.81, 8.28], [-3.53, 6.42, 9.31], [-6.17, 3.27, 9.31], [-2.42, 4.84, 10.12], [-4.85, 7.27, 10.12], [-4.0, 8.58, 10.97], [-0.84, 5.96, 10.97], [-3.26, 5.97, 11.89], [-6.43, 3.72, 11.89], [-4.85, 4.85, 12.75], [-2.42, 7.27, 12.75], [-3.72, 8.11, 13.62], [-1.12, 6.43, 13.62], [-5.97, 4.01, 14.5], [-3.72, 5.68, 14.5], [-4.85, 7.27, 15.37], [-2.42, 4.85, 15.37], [-1.58, 6.15, 16.23], [-3.26, 8.39, 16.23], [-5.68, 3.54, 17.11], [-4.01, 6.15, 17.11], [-2.42, 7.27, 17.98], [-4.85, 4.85, 17.98], [-1.3, 5.68, 18.83], [-3.54, 8.86, 18.83], [-3.54, 6.43, 19.76], [-6.15, 3.26, 19.75], [-2.42, 4.85, 20.61], [-4.85, 7.27, 20.61], [-4.01, 8.59, 21.42], [-0.84, 5.94, 21.42], [-3.3, 6.02, 22.44], [-6.39, 3.67, 22.43], [-4.85, 4.84, 23.15], [-2.42, 7.27, 23.39], [-3.67, 8.3, 24.1], [-1.17, 6.24, 24.1], [-5.9, 8.45, 6.62], [1.05, 1.24, 6.62], [-7.27, 7.27, 7.59], [-4.85, 9.69, 7.34], [-6.09, 5.72, 8.29], [1.24, 3.97, 8.28], [1.32, 1.58, 9.31], [-6.17, 8.11, 9.31], [-7.27, 4.84, 10.12], [-0.0, 2.42, 10.12], [0.84, 3.73, 10.97], [-5.69, 5.96, 10.97], [-8.11, 5.97, 11.89], [3.26, 3.72, 11.89], [0.0, 0.0, 12.75], [2.42, 2.42, 12.75], [1.12, 3.26, 13.62], [-5.97, 6.43, 13.62], [3.72, 4.01, 14.5], [-8.57, 5.68, 14.5], [0.0, 2.42, 15.37], [-7.27, 4.85, 15.37], [-6.43, 6.15, 16.23], [1.58, 3.54, 16.23], [-5.68, 8.39, 17.11], [0.84, 1.3, 17.11], [2.42, 2.42, 17.98], [0.0, 0.0, 17.98], [-6.15, 5.68, 18.83], [1.3, 4.01, 18.83], [1.31, 1.58, 19.76], [-6.15, 8.11, 19.75], [-7.27, 4.84, 20.61], [0.0, 2.42, 20.61], [0.84, 3.75, 21.42], [-5.69, 5.94, 21.42], [-8.15, 6.03, 22.44], [3.31, 3.66, 22.43], [-4.85, 9.69, 23.14], [2.42, 2.42, 23.38], [1.19, 3.48, 24.1], [-6.03, 6.22, 24.1], [-1.05, 3.6, 6.62], [1.05, 6.09, 6.62], [-2.42, 2.42, 7.59], [0.0, 4.84, 7.34], [-1.24, 0.88, 8.29], [-3.6, 3.97, 8.28], [1.32, 6.42, 9.31], [-1.32, 3.27, 9.31], [2.42, 4.84, 10.12], [-0.0, 7.27, 10.12], [-4.0, 3.73, 10.97], [-0.84, 1.12, 10.97], [1.58, 5.97, 11.89], [-1.58, 3.72, 11.89], [0.0, 4.85, 12.75], [-2.42, 2.42, 12.75], [-3.72, 3.26, 13.62], [-1.12, 1.58, 13.62], [-1.12, 4.01, 14.5], [1.12, 5.68, 14.5], [-4.85, 2.42, 15.37], [2.42, 4.85, 15.37], [-1.58, 1.3, 16.23], [-3.26, 3.54, 16.23], [-0.84, 3.54, 17.11], [0.84, 6.15, 17.11], [-2.42, 2.42, 17.98], [0.0, 4.85, 17.98], [-1.3, 0.84, 18.83], [-3.54, 4.01, 18.83], [1.3, 6.43, 19.75], [-1.31, 3.26, 19.76], [2.42, 4.85, 20.6], [-4.84, 2.42, 20.61], [-4.01, 3.75, 21.42], [-0.84, 1.1, 21.42], [1.54, 6.03, 22.42], [-1.54, 3.67, 22.45], [0.01, 4.86, 23.15], [-2.43, 2.42, 23.39], [-3.67, 3.45, 24.1], [-1.19, 1.37, 24.1], [-4.17, 3.67, 53.89], [-0.96, 6.88, 52.29], [1.28, 6.2, 50.31], [-0.37, 4.56, 48.35], [-1.03, 6.8, 46.73], [1.27, 6.2, 43.92], [-0.35, 4.58, 42.31], [-1.01, 6.83, 40.32], [1.24, 6.17, 38.34], [-0.39, 4.54, 36.72], [-0.99, 6.85, 33.91], [1.26, 6.19, 32.29], [-0.41, 4.53, 30.32], [-1.07, 6.76, 28.3], [1.17, 6.07, 26.71], [-7.08, 6.57, 53.89], [-8.71, 4.94, 52.29], [-6.48, 4.26, 50.31], [-3.28, 7.46, 48.35], [-8.79, 4.87, 46.73], [-6.48, 4.27, 43.92], [-3.26, 7.48, 42.31], [-8.76, 4.89, 40.32], [-6.51, 4.23, 38.34], [-3.29, 7.45, 36.72], [-8.74, 4.91, 33.91], [-6.49, 4.25, 32.29], [-3.29, 7.43, 30.32], [-8.83, 4.82, 28.36], [-6.56, 4.16, 26.72], [-3.2, 7.54, 53.89], [-4.83, 5.91, 52.29], [-2.6, 5.23, 50.31], [-4.25, 3.59, 48.35], [-4.91, 5.83, 46.73], [-2.6, 5.23, 43.92], [-4.23, 3.61, 42.31], [-4.89, 5.86, 40.32], [-2.63, 5.2, 38.34], [-4.26, 3.57, 36.72], [-4.86, 5.88, 33.91], [-2.62, 5.22, 32.29], [-4.28, 3.57, 30.3], [-4.95, 5.79, 28.34], [-2.72, 5.13, 26.73], [-0.29, 4.64, 53.89], [-1.93, 3.0, 52.29], [0.31, 2.33, 50.31], [3.5, 5.53, 48.35], [-2.0, 2.93, 46.73], [0.3, 2.33, 43.92], [-1.32, 0.7, 42.31], [-1.98, 2.95, 40.32], [0.27, 2.3, 38.34], [3.49, 5.51, 36.72], [-1.96, 2.97, 33.91], [0.29, 2.31, 32.29], [3.49, 5.51, 30.31], [-2.05, 2.88, 28.35], [0.21, 2.21, 26.78], [-1.26, 0.76, 53.89], [1.95, 3.97, 52.29], [-5.51, 8.14, 50.31], [-7.16, 6.49, 48.35], [1.87, 3.9, 46.73], [-5.51, 8.14, 43.92], [-7.14, 6.51, 42.31], [1.9, 3.92, 40.32], [-5.54, 8.11, 38.34], [-7.17, 6.48, 36.72], [1.92, 3.94, 33.91], [-5.52, 8.13, 32.29], [-7.17, 6.48, 30.33], [1.84, 3.86, 28.34], [-5.63, 8.08, 26.74]], "largest_force_eV_per_A": 0.042}, "notes_on_the_results": {"warnings": ["Over the whole zone, and with spin–orbit coupling, HSE06 leaves Bi₂Se₃ next to no gap, so it has no band edges to line up.", "The comparison with measurements had no search of the whole zone, and took every spin–orbit shift from r²SCAN, so it doesn't test how the edges of HfGeO₄ are found here."], "why_null": "Values of hse06_gap_eV, bare_ionisation_energy_eV, bare_electron_affinity_eV, valence_offset_eV, conduction_offset_eV and alignment that aren't known to be sound are left out."}, "run_times": ["structure search with the learned potential PET-MAD and D3 (201 atoms): 432 s on 16 vCPUs (AMD EPYC).", "r²SCAN+rVV10 potentials and edges of a bulk crystal in our DFT code, 2 runs (5 to 12 atoms): 6 to 10 s each on 16 vCPUs (AMD EPYC, Intel Xeon).", "HSE06 band edges of a bulk crystal in our DFT code, 2 runs (5 to 12 atoms): 9 to 11 s each on 16 vCPUs (AMD EPYC).", "r²SCAN+rVV10 relaxation of a slab in our DFT code, 3 runs (75 to 201 atoms): 91 to 1,346 s each on 16 vCPUs (AMD EPYC, Intel Xeon).", "r²SCAN+rVV10 single point of a slab in our DFT code, 3 runs (75 to 201 atoms): 87 to 445 s each on 16 vCPUs (AMD EPYC, Intel Xeon).", "HSE06 band edges of HfGeO₄, at listed points and over the zone, in our DFT code (12 atoms): 15 s on 16 vCPUs (AMD EPYC).", "HSE06 band edges of Bi₂Se₃, at listed points and over the zone, in our DFT code (5 atoms): 15 s on 16 vCPUs (AMD EPYC).", "HSE06 band edges of Bi₂Se₃ over the zone, without and with spin–orbit coupling, each started from r²SCAN, in our DFT code (5 atoms): 351 s on 16 vCPUs (Intel Xeon)."]}